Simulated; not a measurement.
{"property": "how strain changes a point defect's energies", "host": "α-Al2O3", "formula": "Al2O3", "defect": "Ge on a site of Al paired with Y on a site of Al", "symbol": "Ge_Al–Y_Al", "method": "Plane-wave PAW DFT, in a supercell of 190 sites with one k-point away from Γ, Gaussian smearing of 0.01 eV and no symmetry, at 0 K and without vibrations, dispersion or spin–orbit coupling. Each charge starts from its own lowest site, structure and spin, which a search of many sites, rebonded shapes and random moves had found in r²SCAN and HSE06, without strain and with an older build. HSE06 relaxed the atoms to 0.005 eV/Å without strain, and to 0.01 at each strain of the series. DD-r²SCAN and r²SCAN each moved the atoms again, without strain. Each method has its own lattice and elastic constants, and its cutoff's middle is 510 eV in HSE06, 570 eV in DD-r²SCAN and 570 eV in r²SCAN. DD-r²SCAN is a dielectric-dependent global hybrid on r²SCAN, whose 32.2% of exact exchange is the inverse of r²SCAN's optical permittivity. G₀W₀ gives only the slope of the host's gap, on r²SCAN's orbitals and lattice and among 4×4×4 k-points. Each relaxed cell was searched for lower electronic states. A strained one starts from the unstrained structure and magnetic order, so another form may come lower under strain. Dipoles come from the stress less the perfect supercell's, averaged over the defect's own symmetry. Charged formation energies have Kumagai and Oba's correction, with r²SCAN's static permittivity and its slope in the strain. Their dipoles take the band edge's own slope, in place of the program's estimated offset.", "known_error": "Against measurements, and as a share of their mean size, HSE06 missed the volumes of 12 dopants in Si, Ge, GaAs and diamond by 20% on average, the pressure shifts of 16 levels in Si, Ge, GaAs and InP by 19%, and the traceless dipoles of 6 defects in Si and diamond by 26%, with every clear sign right. Most of those levels' shifts are largely the band's own. No other host was checked, and so no oxide or nitride.", "definitions": "Strain and stress are positive in tension. The conventional cell's a lies along x and its b in the plane of x and y, and tensors are listed as xx, yy, zz, yz, xz and xy. The elastic dipole is minus the formation energy's slope in the strain, with the atoms' chemical potentials fixed. The relaxation volume is that energy's slope in the pressure, where 1 Å³ is 6.24 meV/GPa. It's the crystal's change of volume at a fixed number of sites. An atom's listed neighbours are only its nearest, and may leave out bonds that are over about a tenth longer. A charged defect's values depend on where its electrons go, and have the Fermi level tied to the valence band's top unless they name the conduction band. Where a strain splits either edge, dipoles and slopes take its mean, while the series takes the highest valence state and the lowest conduction one. Under biaxial strain the crystal is a film on the named plane with a free face, and under uniaxial stress a bar along the named direction with free sides, both by linear elasticity. Slopes are for the printed orientation under each equivalent plane or direction. The series takes at each sign the one that lowers the energy most, as if the defect could turn. Each charge is oriented and turned by itself, so the difference of two charges' printed slopes needn't be a level's. The values hold only for the printed form and its copies under the host's symmetry. Any form on an unlike site or along an unlike bond wasn't strained, though it can lie close in energy and have slopes of the other sign.", "notes": ["By the search it can also take the charge -3, at which it wasn't strained."], "host_crystal": {"space_group": "R-3c", "a_b_c_Å": {"HSE06": [4.753, 4.753, 12.98], "DD-r²SCAN": [4.719, 4.719, 12.89], "r²SCAN": [4.759, 4.759, 12.996]}, "volume_per_atom_Å3": {"HSE06": 8.46, "DD-r²SCAN": 8.29, "r²SCAN": 8.5}, "bulk_modulus_GPa": {"HSE06": 258, "DD-r²SCAN": 277, "r²SCAN": 255}, "elastic_constants_in_HSE06_GPa": {"C11": 500, "C12": 166, "C13": 121, "C14": 21, "C24": -21, "C33": 503, "C44": 150, "C56": 21, "C66": 167}, "band_gap_eV": {"HSE06": 8.17, "DD-r²SCAN": 10.51, "r²SCAN": 7.15}, "gap_under_pressure_meV_per_GPa": {"HSE06": 51.3, "DD-r²SCAN": 50.2, "r²SCAN": 49.6, "G₀W₀": 56.8}, "dipole_to_add_per_unit_charge_for_the_conduction_band_in_HSE06_eV": [17.6, 17.6, 5.3, 0.0, 0.0, 0.0]}, "states": [{"charge": 1, "net_spin_μB": 0, "structure_in_HSE06": {"point_group_within_0.1_Å": "3", "in_words": "One Ge has 6 O at 1.86 to 1.93 Å, and lies on a site of Al, which in the perfect crystal has 6 neighbours at a mean 1.91 Å. One Y has 3 O at 2.05 Å and 3 O at 2.33 Å, and lies 0.41 Å from a site of Al, which in the perfect crystal has 6 neighbours at a mean 1.91 Å. The host's other largest moves are O by 0.34 Å, O by 0.34 Å and O by 0.34 Å.", "nearest_atoms_Å": ["Ge 0.00 0.00 -1.50", "Y 0.00 0.00 1.50", "O 1.63 0.10 -2.38", "O -0.73 -1.47 -2.38", "O -0.90 1.36 -2.38", "O 0.77 -1.29 -0.29", "O -1.51 -0.02 -0.29", "O 0.74 1.32 -0.29", "O -0.90 1.78 1.95", "O -1.09 -1.67 1.95", "O 1.99 -0.11 1.95"]}, "Bader_charges_and_volumes_in_HSE06": "Ge +2.59 e and 5.9 Å³; Y +2.21 e and 10.8 Å³; the perfect host's Al +2.59 e and 3.1 Å³; the perfect host's O -1.72 e and 12.0 Å³", "elastic_dipole_eV": {"HSE06": [24.0, 24.0, 19.8, 0.0, 0.0, 0.0], "DD-r²SCAN": [25.5, 25.5, 19.8, 0.0, 0.0, 0.0], "r²SCAN": [24.4, 24.4, 19.5, 0.0, 0.0, 0.0]}, "relaxation_volume_Å3": {"HSE06": 14.0, "DD-r²SCAN": 13.6, "r²SCAN": 14.2}, "relaxation_volume_with_the_Fermi_level_at_the_conduction_band_Å3": {"HSE06": 22.2, "DD-r²SCAN": 21.6, "r²SCAN": 22.2}, "slopes_of_the_formation_energy": {"meV_per_%_of_biaxial_strain": {"(0 0 1)": {"HSE06": -385, "DD-r²SCAN": -414, "r²SCAN": -397}}, "meV_per_%_of_strain_under_uniaxial_stress": {"[1 0 0], [0 1 0], [1 1 0]": {"HSE06": -135, "DD-r²SCAN": -146, "r²SCAN": -140}}}}, {"charge": -1, "net_spin_μB": 0, "structure_in_HSE06": {"point_group_within_0.1_Å": "1", "in_words": "One Y has 3 O at 2.04 to 2.07 Å, 3 O at 2.28 to 2.30 Å and 4 Al at 2.90 to 2.95 Å, and lies 0.34 Å from a site of Al, which in the perfect crystal has 6 neighbours at a mean 1.91 Å. One Ge has 6 O at 2.05 to 2.32 Å, and lies 0.28 Å from a site of Al, which in the perfect crystal has 6 neighbours at a mean 1.91 Å. The host's other largest moves are O by 0.39 Å, O by 0.37 Å, O by 0.37 Å and O by 0.36 Å.", "nearest_atoms_Å": ["Y -0.03 1.37 1.05", "Ge 0.03 -1.37 -1.05", "O 1.98 -1.22 -1.67", "O 0.97 -0.35 0.58", "O 1.05 3.05 0.50", "O -2.02 1.56 0.53", "O -0.93 -3.14 -1.64", "O -1.11 0.37 -1.57", "O -0.73 0.07 2.77", "O 0.69 -2.76 0.65", "O 1.50 1.46 2.77", "O -0.82 2.70 2.75", "O -1.55 -1.26 0.64", "Al -0.01 -1.42 1.83", "Al -0.02 1.40 3.98", "Al 2.40 2.82 1.89", "Al -2.47 2.81 1.89"]}, "Bader_charges_and_volumes_in_HSE06": "Y +2.20 e and 10.8 Å³; Ge +1.42 e and 11.1 Å³", "elastic_dipole_eV": {"HSE06": [51.0, 49.4, 19.8, -1.2, -0.4, -0.6], "DD-r²SCAN": [54.2, 53.2, 19.4, -1.2, -0.9, -0.6], "r²SCAN": [51.0, 49.2, 18.8, -1.2, -0.4, -0.7]}, "relaxation_volume_Å3": {"HSE06": 24.5, "DD-r²SCAN": 24.0, "r²SCAN": 24.5}, "relaxation_volume_with_the_Fermi_level_at_the_conduction_band_Å3": {"HSE06": 16.3, "DD-r²SCAN": 16.0, "r²SCAN": 16.5}, "slopes_of_the_formation_energy": {"meV_per_%_of_biaxial_strain": {"(0 0 1)": {"HSE06": -909, "DD-r²SCAN": -980, "r²SCAN": -913}}, "meV_per_%_of_strain_under_uniaxial_stress": {"[1 0 0]": {"HSE06": -331, "DD-r²SCAN": -355, "r²SCAN": -336}, "[0 1 0]": {"HSE06": -318, "DD-r²SCAN": -347, "r²SCAN": -322}, "[1 1 0]": {"HSE06": -306, "DD-r²SCAN": -336, "r²SCAN": -309}}}}], "levels": [{"transition": "(+1/-1)", "notes": ["These charges' lowest forms are different centres, on unlike sites, along unlike axes or with their parts exchanged. So this level and its shifts hold only if the defect can move from one to the other."], "above_the_valence_band_eV": {"HSE06": 5.68, "DD-r²SCAN": 7.09, "r²SCAN": 4.85}, "growth_of_its_distance_from_the_valence_band_meV_per_GPa": {"HSE06": 33, "DD-r²SCAN": 33, "r²SCAN": 32}, "growth_of_its_distance_from_the_conduction_band_meV_per_GPa": {"HSE06": 19, "DD-r²SCAN": 18, "r²SCAN": 18}}], "agreement_of_the_methods": "Each of the defect's volumes and slopes has 3 methods. Of the 12 that aren't close to zero, they agree on every sign, and their range is a median 6% of the largest size. They agree on the order of the charges' volumes. With r²SCAN in a supercell of 380 sites with its own shape and k-point, the relaxation volume of the charge +1 is 14.2 Å³ against 14.2, which differs by 1% of the host's volume per atom. Its dipole's components change by up to 0.2 eV and its principal values by 0.2, of at most 24.4. With r²SCAN in a supercell of 380 sites with its own shape and k-point, the relaxation volume of the charge -1 is 24.4 Å³ against 24.5, which differs by 1% of the host's volume per atom. Its dipole's components change by up to 0.3 eV and its principal values by 0.3, of at most 51.2.", "series_in_HSE06": {"hydrostatic_pressure": {"volume_change_%": [-1.5, 0.0, 1.5], "pressure_GPa": [3.99, 0.0, -3.74], "band_gap_eV": [8.369, 8.17, 7.973], "charge_+1": {"change_in_formation_energy_meV": [340, 0, -332], "the_same_at_the_conduction_band_meV": [538, 0, -529], "mean_distance_from_Ge_to_its_6_nearest_O_Å": [1.889, 1.897, 1.905], "mean_distance_from_Y_to_its_3_nearest_O_Å": [2.036, 2.046, 2.055]}, "charge_-1": {"change_in_formation_energy_meV": [594, 0, -586], "mean_distance_from_Y_to_its_4_nearest_O_Å": [2.107, 2.114, 2.122], "mean_distance_from_Ge_to_its_5_nearest_O_Å": [2.134, 2.144, 2.154]}, "(+1/-1)_between_different_centres_above_the_valence_band_eV": [5.806, 5.679, 5.552]}, "biaxial_strain_on_(0 0 1)": {"strain_%": [-2.0, -1.0, 0.0, 1.0, 2.0], "stress_GPa": [-13.01, -6.29, 0.0, 5.88, 11.37], "volume_change_per_unit_strain": 1.52, "band_gap_eV": [8.594, 8.408, 8.17, 7.843, 7.519], "rise_of_the_valence_top_beyond_its_mean_slope_meV": [222, 88, 0, -2, -6], "charge_+1": {"change_in_formation_energy_meV": [1023, 480, 0, -379, -747], "the_same_at_the_conduction_band_meV": [1447, 718, 0, -706, -1398], "mean_distance_from_Ge_to_its_6_nearest_O_Å": [1.88, 1.888, 1.897, 1.906, 1.915], "mean_distance_from_Y_to_its_3_nearest_O_Å": [2.023, 2.034, 2.046, 2.058, 2.07]}, "charge_-1": {"change_in_formation_energy_meV": [1627, 829, 0, -897, -1770], "mean_distance_from_Y_to_its_4_nearest_O_Å": [2.09, 2.102, 2.114, 2.127, 2.139], "mean_distance_from_Ge_to_its_5_nearest_O_Å": [2.121, 2.132, 2.144, 2.155, 2.167]}, "(+1/-1)_between_different_centres_above_the_valence_band_eV": [5.981, 5.853, 5.679, 5.42, 5.168]}, "uniaxial_stress_along_[1 0 0]_unless_another_is_named": {"strain_%": [-1.0, 0.0, 1.0], "stress_GPa": [-4.3, 0.0, 4.23], "volume_change_per_unit_strain": 0.53, "band_gap_eV": [8.242, 8.17, 8.053], "rise_of_the_valence_top_beyond_its_mean_slope_meV": [40, 0, 0], "charge_+1": {"change_in_formation_energy_meV": [175, 0, -135], "the_same_at_the_conduction_band_meV": [247, 0, -252], "mean_distance_from_Ge_to_its_6_nearest_O_Å": [1.894, 1.897, 1.9], "mean_distance_from_Y_to_its_3_nearest_O_Å": [2.042, 2.046, 2.05]}, "charge_-1": {"direction": ["[1 1 0]", null, "[1 0 0]"], "change_in_formation_energy_meV": [260, 0, -333], "mean_distance_from_Y_to_its_4_nearest_O_Å": [2.108, 2.114, 2.119], "mean_distance_from_Ge_to_its_5_nearest_O_Å": [2.144, 2.144, 2.151]}, "(+1/-1)_between_different_centres_above_the_valence_band_eV": [5.722, 5.679, 5.58]}}, "run_times": ["HSE06 relaxation and search for lower states of the perfect supercell, in the DFT code (190 atoms): 35 s on one H200.", "HSE06 relaxation and search for lower states, in the DFT code, 2 runs (190 atoms): 26 to 27 s each on one H100.", "HSE06 relaxations and searches for lower states under strain of the perfect supercell, in the DFT code (190 atoms): 43 s on one H100.", "HSE06 relaxations and searches for lower states under strain of the perfect supercell, in the DFT code, 3 runs (190 atoms): 38 to 74 s each on one H200.", "HSE06 relaxations and searches for lower states under strain, in the DFT code, 2 runs (190 atoms): 164 to 197 s each on one H100.", "DD-r²SCAN relaxation and search for lower states of the perfect supercell, in the DFT code (190 atoms): 36 s on one H200.", "DD-r²SCAN relaxation and search for lower states, in the DFT code, 2 runs (190 atoms): 43 to 44 s each on one H100.", "r²SCAN relaxation and search for lower states of the perfect supercell, in the DFT code (190 atoms): 118 s on 8 vCPUs (AMD EPYC).", "r²SCAN relaxation and search for lower states, in the DFT code, 2 runs (190 atoms): 237 to 258 s each on 8 vCPUs (AMD EPYC 9755).", "r²SCAN relaxation and search for lower states of the perfect supercell, in the DFT code (380 atoms): 206 s on 16 vCPUs (AMD EPYC).", "r²SCAN relaxation and search for lower states, in the DFT code, 2 runs (380 atoms): 474 to 554 s each on 16 vCPUs (AMD EPYC 9755, Intel Xeon 6975P-C)."]}